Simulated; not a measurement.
{"film": "amorphous Ga–Zn oxide (Ga:Zn = 1:5)", "defect": "one added F", "series": "Added F atoms in amorphous Ga–Zn oxide (Ga:Zn = 1:5), from site to site", "method": "Plane-wave PAW DFT in our DFT code, at the one k-point (¼, ¼, ¼) and at the film's own fixed lattice. r²SCAN found the structures, with the middle of a smooth cutoff at 330 eV in the searches and then at 540 eV. HSE06, DD-PBE0 and HISS are single points at those structures, at 510 eV. DD-PBE0 has 1/ε∞ = 0.288 of exact exchange, by the film's calculated ε∞, and HISS is a double range-separated hybrid. An even number of electrons was relaxed without spin, and then tested for a lower magnetic state in r²SCAN, but not in the hybrids. \"HSE06, relaxed\" is no single point, but has each structure converged again in HSE06. At each charge DFT relaxed starting structures about the site. Where a first round of those gave a form of the wanted sort, with an even number of electrons, a learned potential proposed more. The lowest form of that sort was taken, which needn't be the lowest in the cell. Where hops were searched, it then settled, step by step, into any lower minimum that it reaches with its charge kept, either over less than 0.2 eV or, if that minimum is no hop away, by a way no higher than its lowest hop. The film wasn't annealed about it. Only the ion F⁻ was searched, between the film's atoms or in the place of an O that it pushes out. The first starts lay within about 3.5 Å of the chosen O, and were followed wherever they relaxed to. A hop moves the defect by over 1.5 Å, or changes which anions are bonded to each other. It keeps its charge all the way, and in r²SCAN has a barrier back of at least 0.15 eV. Ways on which the charge leaves for a band weren't aimed at, and don't count. A move of under 2.5 Å counts only if the ion both loses a metal and gains one. Changing places with an O was hardly searched. A hop may only cross the void that it's in, and leaving that can take several times as much, so the lowest doesn't show how mobile it is. A hop's barrier is r²SCAN's highest saddle over the start, with no zero-point energy or correction for images. Where it has several, those within 0.1 eV of that one were tested too, and some lower ones, as where its prefactor is large. Its rate adds the waiting time over any of them that lengthens the wait by a quarter or more in some method. An untested one may still be the slowest. A rate is along that one way, and counts no time in any minimum but the start. A hop's end may fall further. A single hop may be undone, so these aren't the activation energies of diffusion. Climbing-image nudged elastic bands (NEBs) ran towards the likeliest neighbouring minima. A saddle was sought at each hump, and any that converged was relaxed down both sides, until saddles, or NEBs with no hump, joined the two ends, or a few rounds had run. The lowest hops found are given, with each sort of end in turn. Rates are from harmonic transition-state theory with quantum modes and no thermal expansion, times Skodje and Truhlar's tunnelling factor for a parabolic barrier. A prefactor is one saddle's rate divided by exp(−barrier/kT), so it includes the zero-point energy, which the barrier leaves out. Every method's rate has r²SCAN's prefactor, in which any other mode within 15 cm⁻¹ of zero counts as 15. The modes are the whole cell's, at the lower cutoff. Structures and charges are r²SCAN's. A way that was still unjoined after a few rounds of NEBs was dropped, unless those put it under every joined hop, in which case more were run. In, Ga and Zn count as bonded to O, F or N within 2.65, 2.35 and 2.5 Å, and to Cl within 0.35 more. Two anions are bonded within 2.1 Å, or 2.3 with Cl. A metal's count of O leaves out an added O₂. Its bond to O is broken or made if it passes that length by 0.15 Å on both sides.", "film's_making": "The film is modelled by 7 cubic, periodic and stoichiometric cells of 150 atoms, with no surface and no hydrogen of their own. A learned potential cooled each from a melt, at 30 K/ps from 1,900 to 700 K, at no pressure. Most compositions were cooled more slowly, but those like this one then tend to crystallise. 1 more of this film's cells was dropped for beginning to crystallise. r²SCAN relaxed the cells to zero pressure, though a cube keeps a shear stress of about 1 GPa, and aged them: it put a vacancy (neutral, and +2) or a proton at each O, or a hydride beside each metal atom, relaxed, undid that and relaxed again, and kept any form that was over 0.04 eV lower with no O–O or metal–metal bond. A wider search can still find lower ones. A sputtered or ALD film isn't made so, and its structure may differ.", "known_errors": "At 14 sites of seven such defects in two compositions, r²SCAN's search was repeated with about twice the starts and paths. Two, of F and Cl in an O's place, found lower starts and hadn't ended. Of the others' 14 lowest barriers, eight stayed within 0.05 eV, and six fell, by 3 to 23%, so a lower hop is often missed. Converged again in cells four times as large, in r²SCAN at the lower cutoff, 13 barriers moved by 0.06 eV (root mean square; 4% of their mean), and one of them by about 20%. Another, which moves 26 atoms, didn't converge there. At the same structures, 94 r²SCAN barriers, none of them O₂'s, differed in VASP by 0.05 eV (root mean square; 4% of their mean), and the oxide ion's by 9%. Against the RPA at the same structures, 131 barriers of F, Cl, N₂ and the oxide ion differed by 8% in r²SCAN, 4% in HSE06, 5% in DD-PBE0 and 14% in HISS (root mean squares, over their mean of 1.3 eV). These defects' prefactors weren't tested, and nor was the harmonic approximation.", "lab_check": "We know of no measured barrier or rate that is surely this defect's, so these values are unchecked.", "cell": {"atoms": "Ga12 Zn60 O78", "side_Å": 12.34, "film's_density_g/cm³": 5.27}, "site": "cell 5, site 116, an O that was chosen at random, apart from its cell's others", "charges": [{"charge": "−1", "start": {"it_is": "a fluoride ion", "its_anions": [{"atom": "F", "its_metals_(and_how_many_O_each_has)": "Zn at 2.10 Å (3 O), Zn at 2.22 Å (4 O), Zn at 2.28 Å (4 O), Zn at 2.50 Å (4 O)", "Bader_charge_e": -0.82}]}, "search": "21 relaxations at neighbouring places, 25 NEBs and 18 saddles, some of which may be the same", "hops": [{"hop": "F moves to another place", "its_move_Å": 2.93, "its_metals": {"kept": "Zn", "lost": "Zn2", "gained": "GaZn"}, "saddles_on_the_way": 2, "film's_change": {"furthest_move": "F by 2.93 Å", "move_over_0.5_Å": "1 F, 3 O and 1 Zn", "bonds_broken": "2 Zn–O", "bonds_made": "3 Zn–O"}, "saddle": {"its_unstable_mode_moves_most": "F", "its_anions": [{"atom": "F", "its_metals_(and_how_many_O_each_has)": "Zn at 2.01 Å (4 O), Zn at 2.12 Å (4 O), Zn at 2.25 Å (4 O), Zn at 2.31 Å (4 O)", "Bader_charge_e": -0.81}], "atoms_within_3.5_Å_of_the_moving_F_xyz": "F 0.00 0.00 0.00; Zn 1.99 0.13 0.26; Zn -1.46 -0.69 1.37; Zn 0.13 -2.10 -0.79; Zn -1.99 0.60 -1.03; O -1.86 -1.43 -0.54; O 1.46 1.98 -0.62; O 1.85 -1.90 0.10; O -1.66 2.10 0.33; Ga -0.02 2.85 0.13; O -0.10 -1.86 2.26; O 2.10 0.91 2.06; O -1.27 0.73 3.06; Ga 1.65 -2.32 1.92; O -1.66 0.50 -2.97", "imaginary_wavenumber_cm⁻¹": 41}, "end": {"it_is": "a fluoride ion", "its_anions": [{"atom": "F", "its_metals_(and_how_many_O_each_has)": "Zn at 1.96 Å (3 O), Zn at 2.17 Å (4 O), Ga at 2.26 Å (4 O)", "Bader_charge_e": -0.81}]}, "end_over_the_start_eV": {"r²SCAN": 1.04, "HSE06": 1.08, "DD-PBE0": 1.11, "HISS": 1.21, "HSE06, relaxed": 1.08}, "barrier_eV": {"r²SCAN": 1.3, "HSE06": 1.34, "DD-PBE0": 1.37, "HISS": 1.52, "HSE06, relaxed": 1.35}, "barrier's_range_across_methods": {"eV": 0.23, "percent_of_their_mean": 16}, "zero-point_change_eV": -0.04, "rates": {"100 °C": {"prefactor_THz": 5.3, "log10_of_the_rate_per_second": {"r²SCAN": -4.8, "HSE06": -5.4, "DD-PBE0": -5.8, "HISS": -7.9, "HSE06, relaxed": -5.5}, "range_in_decades": 3.1}, "250 °C": {"prefactor_THz": 4.4, "log10_of_the_rate_per_second": {"r²SCAN": 0.1, "HSE06": -0.3, "DD-PBE0": -0.6, "HISS": -2.0, "HSE06, relaxed": -0.3}, "range_in_decades": 2.2}, "400 °C": {"prefactor_THz": 4.0, "log10_of_the_rate_per_second": {"r²SCAN": 2.9, "HSE06": 2.5, "DD-PBE0": 2.3, "HISS": 1.2, "HSE06, relaxed": 2.5}, "range_in_decades": 1.7}}}, {"hop": "F moves to another place", "its_move_Å": 4.82, "its_metals": {"kept": "none", "lost": "Zn3", "gained": "GaZn"}, "saddles_on_the_way": 3, "film's_change": {"furthest_move": "F by 4.82 Å", "move_over_0.5_Å": "1 F, 7 O and 4 Zn", "bonds_broken": "6 Zn–O", "bonds_made": "1 Ga–O and 6 Zn–O"}, "saddle": {"its_unstable_mode_moves_most": "F", "its_anions": [{"atom": "F", "its_metals_(and_how_many_O_each_has)": "Zn at 1.99 Å (3 O), Zn at 2.29 Å (4 O), Zn at 2.45 Å (4 O)", "Bader_charge_e": -0.81}], "atoms_within_3.5_Å_of_the_moving_F_xyz": "F 0.00 0.00 0.00; Zn -1.34 1.46 -0.18; Zn 1.62 1.62 0.11; O 0.15 2.21 -1.03; Zn 0.44 0.68 -2.31; O -1.09 -1.62 1.57; O 2.56 0.25 1.12; O 2.22 0.34 -1.71; Ga 2.69 -0.83 -0.34; O 1.62 -2.32 -0.20; Ga 0.20 -2.71 0.98; Zn -2.66 -0.97 0.77; O -2.92 0.35 -0.52; Zn -0.55 -0.58 3.10; O -1.23 -0.05 -3.03", "imaginary_wavenumber_cm⁻¹": 116}, "end": {"it_is": "a fluoride ion", "its_anions": [{"atom": "F", "its_metals_(and_how_many_O_each_has)": "Ga at 1.97 Å (5 O), Zn at 2.10 Å (4 O)", "Bader_charge_e": -0.81}]}, "end_over_the_start_eV": {"r²SCAN": 1.11, "HSE06": 1.19, "DD-PBE0": 1.24, "HISS": 1.4, "HSE06, relaxed": 1.19}, "barrier_eV": {"r²SCAN": 1.77, "HSE06": 1.77, "DD-PBE0": 1.77, "HISS": 1.76, "HSE06, relaxed": 1.77}, "barrier's_range_across_methods": {"eV": 0.02, "percent_of_their_mean": 1}, "zero-point_change_eV": 0.05, "rates": {"100 °C": {"prefactor_THz": 1.4, "log10_of_the_rate_per_second": {"r²SCAN": -11.8, "HSE06": -11.8, "DD-PBE0": -11.7, "HISS": -11.6, "HSE06, relaxed": -11.8}, "range_in_decades": 0.2}, "250 °C": {"prefactor_THz": 1.9, "log10_of_the_rate_per_second": {"r²SCAN": -4.8, "HSE06": -4.8, "DD-PBE0": -4.8, "HISS": -4.6, "HSE06, relaxed": -4.8}, "range_in_decades": 0.2}, "400 °C": {"prefactor_THz": 2.2, "log10_of_the_rate_per_second": {"r²SCAN": -0.9, "HSE06": -0.9, "DD-PBE0": -0.9, "HISS": -0.8, "HSE06, relaxed": -0.9}, "range_in_decades": 0.1}}, "notes": ["Much of the cell rearranges on the way, so its barrier and prefactor may depend strongly on the cell's size."]}], "barriers_of_the_other_hops_that_were_found,_in_r²SCAN_at_the_lower_cutoff_eV": [2.03, 2.11, 2.42]}], "note_on_the_runs": "A run of rough relaxations has up to four, with the time of all and the steps of the longest.", "run_times": ["rough r²SCAN relaxations of a search, in our DFT code, 6 runs (151 atoms): 117 to 866 s each on 4 vCPUs (AMD EPYC, AMD EPYC 9755, Intel Xeon).", "rough r²SCAN bands, with their saddles and descents, in our DFT code, 25 runs (151 atoms): 136 to 3,461 s each on 4 vCPUs (AMD EPYC, AMD EPYC 9755, Intel Xeon).", "r²SCAN saddle search and single point, in our DFT code, 2 runs (151 atoms): 214 to 224 s each on 8 vCPUs (AMD EPYC).", "single points in HSE06, DD-PBE0, HISS, with the search for lower states, in our DFT code, 4 runs (151 atoms): 35 to 37 s each on one H100.", "HSE06 saddle search and single point, in our DFT code, 2 runs (151 atoms): 23 to 29 s each on one H100.", "r²SCAN relaxation and single point, in our DFT code, 2 runs (151 atoms): 168 to 178 s each on 8 vCPUs (AMD EPYC).", "HSE06 relaxation and single point, in our DFT code, 2 runs (151 atoms): 19 to 20 s each on one H100.", "the whole cell's rough r²SCAN force constants, by finite differences, in our DFT code, 3 runs (151 atoms): 144 to 156 s each on one H100."]}